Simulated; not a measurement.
{"formula": "LaNi3Pt2", "space_group": "Cmmm", "property": "plasma frequency and Fermi velocity", "method": {"name": "r²SCAN", "program": "Our DFT code and BoltzTraP2 26.3.1", "known_error": "In our tests on 28 metals, its plasma frequencies missed the measured ones by 13% in the median and were mostly too high, most of all in the magnets Fe and FeSn, at 1.7 and 2.6 times the measured."}, "notes": ["BoltzTraP2 interpolated the bands from 910 irreducible k-points. The sums over the Fermi surface are at 300 K, without spin–orbit coupling. The plasma frequency is Drude's, unscreened. All electrons are taken to have one mean free path λ, which isn't calculated. Correlations that make electrons heavier are left out.", "These are the figures of the magnetic order that is given, and can change much with that order.", "The remaining notes are on the crystal's structure and ground state.", "r²SCAN can give a metal moments that are too large, or that the real one lacks, and can choose the wrong order."], "values": {"plasma_frequency_eV": 3.92, "rms_fermi_velocity_1e5_m_per_s": 3.86, "resistivity_times_mean_free_path_1e-16_ohm_m2": 13.8, "lowest_plasma_frequency_eV": 3.61, "highest_plasma_frequency_eV": 4.29, "resistivity_times_mean_free_path_along_best_axis_1e-16_ohm_m2": 10.9, "resistivity_times_mean_free_path_along_worst_axis_1e-16_ohm_m2": 16.7, "spin_polarisation_of_current_percent": -1}, "structure": {"cell": {"a": 5.412, "b": 8.687, "c": 4.047}, "sites": [["La", "2a", 0, 0, 0], ["Ni", "2c", 0.5, 0, 0.5], ["Ni", "4i", 0, 0.3488, 0], ["Pt", "4f", 0.25, 0.25, 0.5]], "relaxed_in": "r²SCAN", "starting_structure": "a guess, made by putting other elements into another crystal's structure, and relaxing or resizing it with learned potentials"}, "ground_state": {"method": "r²SCAN", "program": "our DFT code", "energy_above_hull_meV_per_atom": 0, "magnetic_order": "ferromagnetic"}, "repeats": [{"of": "a sum over the Fermi surface", "report": ["Fermi surface at 300 K, on the structure that our DFT code relaxed, by BoltzTraP2 on VASP's bands in r²SCAN without spin–orbit coupling.", "The plasma frequency is 4.17 eV along c, 3.80 along b and 3.57 along a, with a root mean square of 3.85. The root-mean-square velocity is 3.78 × 10⁵ m/s.", "With one mean free path for all electrons, the resistivity times that path is 11.3 × 10⁻¹⁶ Ω m² along c, 15.0 along b and 17.1 along a, with a harmonic mean of 14.0.", "The mean plasma frequency is 2.72 eV for the majority spin and 2.73 eV for the minority spin, which add in squares. In this sum the two have 0.16 and 0.47 states per eV and atom, with root-mean-square velocities of 5.38 and 3.09 × 10⁵ m/s. With one relaxation time, the current's spin polarisation is 0%.", "Each run chooses its own uniform k-mesh, which here has 2,048 points, so part of any difference from another run may be the mesh's."], "run_times": {"this_calculation": ["BoltzTraP2, band interpolation and Boltzmann transport, 2 runs (6 atoms): 7 s (14 bands, 347 irreducible k-points) and 9 s (15 bands, 138 irreducible k-points) on 4 vCPUs (AMD EPYC)."]}}], "notes_on_the_results": {"notes": ["The plasma frequency is 4.29 eV along c, 3.82 along b and 3.61 along a, with a root mean square of 3.92.", "The resistivity times λ is 10.9 × 10⁻¹⁶ Ω m² along c, 14.9 along b and 16.7 along a, with a harmonic mean of 13.8.", "The mean plasma frequency is 2.75 eV for the majority spin and 2.79 eV for the minority spin, which add in squares. In these sums the two spins have 0.15 and 0.47 states per eV and atom, with root-mean-square velocities of 5.45 and 3.17 × 10⁵ m/s. With one relaxation time, the current's spin polarisation is 1%, in favour of the minority spin."]}, "run_times": {"this_property": ["Our DFT code, r²SCAN single point with band energies, 6 runs (6 atoms, 960 k-points, spin-polarised): from 17 s (bands at 138 k-points) to 23 s (bands at 455 k-points) on 16 vCPUs (AMD EPYC), summing to 2.0 min.", "BoltzTraP2, band interpolation and Boltzmann transport, 3 runs (6 atoms): from 10 s (15 bands, 138 irreducible k-points) to 12 s (14 bands, 910 irreducible k-points) on 4 vCPUs (AMD EPYC), summing to 33 s.", "Together these used 34 vCPU-minutes."]}}